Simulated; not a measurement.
{"material": "amorphous Si₇₂Ta₁₄Y₁₄ oxynitride with 22% N", "family": "silicate, aluminate and oxynitride glasses", "design": {"Al": 0, "Mg": 0, "Sr": 0, "La": 0, "Y": 14, "Sc": 0, "Ta": 14, "Ti": 0, "nitrogen": 22}, "nominal_atomic_percent": {"Si": 25.7, "Ta": 5.0, "Y": 5.0, "O": 50.16, "N": 14.15}, "method": "One small cell of this glass, which a learned potential quenched from the melt. r²SCAN in the DFT code relaxed the atoms without spin, in a cell whose volume the potential had set, and HSE06 was run on the result. A gap lies between a cell's highest filled and lowest empty levels at Γ, so tail and defect states count. The formation energy is from the elements' crystals and O₂ and N₂ molecules, with no correction. The quench is many orders of magnitude faster than any real melt's, and the glass has no hydrogen or pores, so a deposited film may be denser or lighter. This composition may crystallise, unmix or lose nitrogen when it is really melted.", "check_against_measurements": "None of these values has been checked against measurements.", "atoms_in_the_cell": {"N": 12, "O": 40, "Si": 21, "Ta": 4, "Y": 4}, "shows_crystalline_order": false, "formation_energy_ev_per_atom": -2.523, "r2scan_gap_ev": 2.994, "hse06_gap_ev": 3.951, "relaxation": {"converged": true, "steps": 10, "energy_change_ev": -0.229, "largest_force_left_ev_per_angstrom": 0.036}, "structure_from_the_learned_potential": {"cubic_cell_side_angstrom": 10.388, "positions_angstrom": {"N": [[2.323, 5.461, 3.96], [4.031, 6.816, 1.888], [8.127, 0.925, 2.843], [8.378, 1.408, 5.818], [4.082, 3.103, 5.187], [8.673, 5.1, 1.841], [8.361, 5.248, 7.412], [7.977, 4.355, 9.656], [0.737, 0.208, 4.137], [1.66, 2.509, 9.347], [6.445, 0.262, 0.911], [6.633, 7.215, 6.027]], "O": [[0.411, 5.058, 9.351], [2.812, 0.103, 8.72], [7.47, 0.268, 8.17], [0.517, 8.794, 9.387], [3.108, 4.626, 9.461], [2.853, 1.755, 3.307], [0.62, 9.568, 1.586], [5.55, 4.801, 8.231], [9.718, 5.588, 4.148], [7.024, 2.845, 7.53], [1.257, 2.808, 5.191], [7.735, 4.118, 4.4], [2.731, 8.9, 3.32], [4.094, 9.504, 1.336], [6.345, 7.861, 0.624], [6.02, 5.277, 0.81], [5.417, 8.435, 3.561], [4.475, 6.726, 9.477], [7.026, 2.958, 1.301], [0.382, 0.853, 7.427], [9.403, 7.489, 6.47], [4.851, 6.016, 4.34], [1.773, 7.88, 6.036], [5.487, 1.773, 3.02], [8.456, 9.031, 4.269], [7.255, 6.68, 3.43], [8.679, 9.166, 0.391], [0.465, 7.799, 3.505], [1.514, 4.289, 1.148], [0.755, 5.172, 6.221], [5.244, 9.599, 9.324], [5.637, 1.015, 6.324], [4.198, 4.068, 2.643], [7.641, 7.798, 8.45], [3.848, 2.341, 7.771], [10.022, 0.872, 9.994], [2.958, 0.763, 5.761], [3.361, 5.456, 7.039], [9.752, 3.065, 8.139], [4.135, 1.512, 10.356]], "Si": [[7.902, 6.97, 7.022], [4.103, 5.447, 8.509], [4.199, 1.774, 6.286], [1.681, 4.103, 9.968], [4.875, 0.084, 0.287], [8.203, 5.307, 3.445], [1.155, 9.256, 3.105], [0.248, 1.754, 8.733], [10.238, 9.696, 0.126], [5.222, 6.664, 0.559], [4.225, 2.674, 3.488], [4.065, 8.436, 2.54], [3.116, 1.623, 9.064], [9.377, 4.58, 8.747], [6.055, 7.092, 4.531], [3.848, 5.585, 3.122], [7.448, 4.455, 0.871], [7.132, 1.323, 6.947], [1.915, 1.386, 4.603], [6.793, 1.548, 2.013], [7.045, 4.295, 8.202]], "Ta": [[2.53, 4.479, 5.574], [9.039, 0.375, 4.361], [7.114, 9.302, 9.474], [0.393, 6.898, 5.355]], "Y": [[0.502, 5.737, 2.204], [1.474, 9.423, 7.575], [7.421, 8.956, 2.331], [9.322, 3.587, 5.792]]}}, "structure_relaxed_by_dft": {"cubic_cell_side_angstrom": 10.388, "positions_angstrom": {"N": [[2.325, 5.47, 4.015], [4.054, 6.826, 1.888], [8.131, 0.889, 2.818], [8.381, 1.393, 5.795], [4.046, 3.109, 5.186], [8.65, 5.154, 1.832], [8.369, 5.255, 7.421], [7.967, 4.317, 9.654], [0.745, 0.202, 4.122], [1.652, 2.498, 9.345], [6.433, 0.321, 0.899], [6.655, 7.21, 6.038]], "O": [[0.388, 5.028, 9.423], [2.809, 0.076, 8.741], [7.467, 0.3, 8.184], [0.493, 8.756, 9.424], [3.117, 4.635, 9.512], [2.852, 1.787, 3.278], [0.609, 9.525, 1.588], [5.544, 4.772, 8.255], [9.711, 5.538, 4.141], [7.065, 2.877, 7.455], [1.243, 2.791, 5.18], [7.651, 4.169, 4.39], [2.729, 8.883, 3.311], [4.085, 9.515, 1.322], [6.334, 7.895, 0.581], [6.026, 5.307, 0.774], [5.417, 8.473, 3.565], [4.476, 6.734, 9.45], [7.031, 3.007, 1.379], [0.4, 0.776, 7.466], [9.466, 7.448, 6.418], [4.852, 6.054, 4.352], [1.789, 7.858, 6.017], [5.486, 1.787, 3.047], [8.467, 9.051, 4.281], [7.25, 6.718, 3.424], [8.662, 9.193, 0.394], [0.47, 7.775, 3.501], [1.537, 4.27, 1.184], [0.756, 5.116, 6.251], [5.265, 9.636, 9.315], [5.63, 1.016, 6.335], [4.217, 4.099, 2.648], [7.708, 7.856, 8.406], [3.818, 2.32, 7.761], [10.041, 0.865, 10.014], [2.963, 0.765, 5.738], [3.366, 5.438, 7.053], [9.752, 3.037, 8.141], [4.122, 1.516, 10.346]], "Si": [[7.948, 6.985, 6.999], [4.097, 5.434, 8.515], [4.187, 1.764, 6.278], [1.688, 4.074, 9.998], [4.875, 0.105, 0.289], [8.182, 5.341, 3.448], [1.155, 9.247, 3.106], [0.242, 1.72, 8.731], [10.226, 9.697, 0.133], [5.225, 6.688, 0.535], [4.22, 2.693, 3.479], [4.073, 8.453, 2.534], [3.101, 1.599, 9.061], [9.386, 4.541, 8.758], [6.062, 7.122, 4.537], [3.861, 5.607, 3.142], [7.441, 4.471, 0.862], [7.135, 1.328, 6.925], [1.923, 1.379, 4.577], [6.793, 1.57, 2.028], [7.045, 4.303, 8.202]], "Ta": [[2.521, 4.431, 5.602], [9.059, 0.37, 4.35], [7.117, 9.313, 9.466], [0.481, 6.838, 5.332]], "Y": [[0.435, 5.713, 2.163], [1.482, 9.358, 7.627], [7.422, 8.995, 2.325], [9.218, 3.605, 5.769]]}}, "run_times": ["a learned potential's quench at 7 K/ps in LAMMPS, 4 melts to a run, 4 runs (398 atoms): 3,208 to 3,601 s each on 4 vCPUs (Intel Xeon).", "a learned potential's quench of 6 small cells in LAMMPS (81 atoms): 176 s on 4 vCPUs (Intel Xeon).", "r²SCAN relaxation, 6 runs (79 to 81 atoms): 52 to 84 s each on 16 vCPUs (AMD EPYC).", "r²SCAN single point, 6 runs (79 to 81 atoms): 6 to 10 s each on 16 vCPUs (AMD EPYC, Intel Xeon).", "HSE06 single point, 6 runs (79 to 81 atoms): 20 to 25 s each on 16 vCPUs (AMD EPYC)."]}